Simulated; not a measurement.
{"formula": "GeNb2O6", "space_group": "Cc", "property": "phonon spectrum", "method": {"name": "harmonic phonons by finite displacements in r²SCAN", "program": "The DFT code for the forces and phonopy 4.13 for the interpolation, with our own scripts for the force constants and sums", "known_error": "In our tests of r²SCAN on insulators without moments, the highest optical frequency at Γ, without any longitudinal shift, was typically 1.3% from the measured one (91 crystals) and the entropy at 298 K 1.2% (62), with nine in ten within about 6 and 4%, but one soft polar mode was 30% too low."}, "notes": ["The force constants are from frozen waves at 6 distinct wavevectors, on a superlattice that is at least 9 Å across.", "The LO–TO splitting is from Born charges and ε∞ found by perturbation theory with r²SCAN.", "The optical frequencies at Γ are without the shift of the longitudinal modes.", "On a superlattice under 10 Å across the displacements may be off by 5% or more, since it has few of the long waves on which they rest.", "The sums over the modes are given whether or not the crystal survives to each temperature, and leave out anharmonicity and thermal expansion.", "An instability between the calculated wavevectors could be missed, as could a weak one to a uniform strain.", "The Debye temperature is that of a Debye spectrum with the same mean frequency, and can lie far from the usual one, which rests on the sound waves.", "The dispersion's lines are in the reciprocal axes of the conventional cell, and run from Γ up to the wave that doubles the primitive cell. A point with * is interpolated, which is least sure for the lowest branches, and can make a real mode imaginary. At ζ = 0 the longitudinal modes have their shift for that direction. On a superlattice under 10 Å across, a low mode with * can be off by half or more, as one was in our test of HfVGe.", "Wavevectors q are in the reciprocal axes of the conventional cell.", "The remaining notes are on the crystal's structure and ground state.", "The gap in r²SCAN is typically 20 to 30% too narrow, by our tests."], "structure": {"cell": {"a": 16.862, "b": 4.876, "c": 5.574, "beta": 89.99}, "sites": [["Ge", "4a", 0, 0.1895, 0], ["Nb", "4a", 0.1627, 0.2457, 0.3805], ["Nb", "4a", 0.3255, 0.2567, 0.0232], ["O", "4a", 0.0599, 0.077, 0.2946], ["O", "4a", 0.1321, 0.4588, 0.6309], ["O", "4a", 0.2083, 0.0612, 0.0457], ["O", "4a", 0.2713, 0.4371, 0.3423], ["O", "4a", 0.3483, 0.0415, 0.7598], ["O", "4a", 0.4213, 0.4253, 0.0756]], "relaxed_in": "r²SCAN", "starting_structure": "a guess, made by putting other elements into another crystal's structure, and relaxing or resizing it with learned potentials"}, "values": {"has_imaginary_modes": false, "highest_frequency_cm-1": 935, "optical_frequencies_at_gamma_cm-1": [86, 104, 115, 124, 134, 137, 142, 158, 166, 184, 192, 197, 210, 216, 217, 230, 241, 253, 254, 266, 274, 274, 297, 305, 315, 332, 339, 344, 347, 376, 382, 384, 411, 414, 417, 432, 436, 440, 468, 473, 485, 544, 564, 572, 635, 693, 695, 715, 839, 880, 911], "highest_longitudinal_frequency_at_gamma_cm-1": 925, "frequencies_at_zone_boundary_cm-1": {"q = (1, 0, 0)": [49, 53, 71, 88, 94, 105, 123, 132, 135, 143, 149, 171, 190, 193, 193, 211, 216, 218, 238, 243, 253, 269, 271, 280, 281, 303, 306, 318, 323, 337, 361, 364, 371, 387, 391, 392, 411, 420, 426, 437, 440, 462, 486, 539, 566, 571, 634, 671, 693, 697, 755, 874, 881, 910], "q = (1/2, 1/2, 0)": [76, 85, 92, 115, 122, 131, 143, 149, 160, 163, 165, 171, 185, 198, 204, 205, 216, 229, 235, 253, 262, 265, 272, 279, 285, 292, 299, 303, 325, 342, 347, 355, 359, 373, 387, 396, 405, 416, 445, 450, 467, 471, 498, 501, 530, 550, 607, 640, 708, 755, 760, 814, 917, 935], "q = (1/2, 1/2, 1/2)": [80, 91, 95, 104, 112, 120, 124, 131, 132, 146, 162, 176, 193, 194, 208, 220, 226, 239, 243, 249, 252, 260, 265, 274, 292, 300, 316, 323, 339, 342, 357, 363, 373, 378, 381, 387, 404, 414, 426, 431, 446, 452, 482, 512, 545, 569, 584, 594, 713, 717, 840, 846, 882, 887], "q = (0, 0, 1/2)": [84, 84, 104, 104, 113, 113, 150, 150, 167, 167, 181, 181, 187, 187, 212, 212, 225, 225, 246, 246, 259, 259, 265, 265, 274, 274, 320, 320, 339, 339, 363, 363, 383, 383, 396, 396, 419, 419, 433, 433, 464, 464, 480, 480, 555, 555, 606, 606, 731, 731, 855, 855, 899, 899], "q = (1, 0, 1/2)": [87, 87, 102, 102, 120, 120, 148, 148, 167, 167, 180, 180, 187, 187, 206, 206, 216, 216, 243, 243, 260, 260, 271, 271, 293, 293, 310, 310, 344, 344, 359, 359, 372, 372, 397, 397, 413, 413, 438, 438, 448, 448, 498, 498, 544, 544, 614, 614, 733, 733, 852, 852, 900, 900]}, "dispersion_cm-1": {"(ζ, 0, 0)": {"ζ = 0": [0, 0, 0, 86, 105, 115, 124, 136, 137, 142, 165, 183, 184, 192, 197, 210, 217, 231, 237, 246, 253, 254, 266, 274, 274, 299, 305, 315, 339, 340, 344, 357, 379, 381, 392, 411, 417, 419, 432, 436, 440, 468, 473, 544, 564, 572, 634, 671, 693, 697, 755, 874, 880, 911], "ζ = 1/2*": [30, 33, 58, 82, 103, 104, 124, 134, 136, 146, 158, 177, 186, 192, 196, 211, 214, 228, 235, 245, 254, 264, 270, 276, 276, 301, 305, 315, 332, 339, 351, 358, 375, 385, 392, 405, 414, 420, 428, 437, 440, 463, 482, 542, 565, 571, 634, 671, 693, 697, 755, 874, 881, 910], "ζ = 1": [49, 53, 71, 88, 94, 105, 123, 132, 135, 143, 149, 171, 190, 193, 193, 211, 216, 218, 238, 243, 253, 269, 271, 280, 281, 303, 306, 318, 323, 337, 361, 364, 371, 387, 391, 392, 411, 420, 426, 437, 440, 462, 486, 539, 566, 571, 634, 671, 693, 697, 755, 874, 881, 910]}, "(0, ζ, 0)": {"ζ = 0": [0, 0, 0, 86, 104, 117, 128, 134, 137, 143, 158, 166, 184, 192, 210, 211, 216, 230, 241, 252, 253, 255, 267, 274, 297, 305, 314, 332, 337, 342, 347, 349, 376, 382, 384, 414, 415, 417, 433, 440, 451, 472, 485, 541, 549, 572, 623, 635, 695, 715, 800, 839, 910, 925], "ζ = 1/2*": [76, 87, 93, 112, 121, 134, 142, 149, 154, 163, 168, 176, 185, 196, 204, 206, 216, 227, 240, 252, 257, 264, 275, 278, 285, 293, 299, 304, 326, 339, 346, 358, 359, 371, 388, 396, 406, 415, 445, 453, 460, 476, 496, 502, 531, 550, 607, 640, 708, 755, 760, 814, 917, 935], "ζ = 1": [49, 53, 71, 88, 94, 105, 123, 132, 135, 143, 149, 171, 190, 193, 193, 211, 216, 218, 238, 243, 253, 269, 271, 280, 281, 303, 306, 318, 323, 337, 361, 364, 371, 387, 391, 392, 411, 420, 426, 437, 440, 462, 486, 539, 566, 571, 634, 671, 693, 697, 755, 874, 881, 910]}, "(0, 0, ζ)": {"ζ = 0": [0, 0, 0, 86, 107, 115, 124, 134, 137, 142, 165, 180, 184, 194, 197, 213, 217, 221, 231, 242, 254, 255, 266, 274, 292, 305, 315, 325, 335, 339, 344, 375, 381, 383, 406, 411, 417, 418, 432, 436, 468, 471, 473, 508, 544, 564, 581, 681, 693, 695, 838, 863, 880, 911], "ζ = 1/4*": [49, 56, 80, 103, 110, 120, 133, 139, 144, 157, 165, 184, 185, 197, 201, 218, 219, 229, 232, 242, 252, 257, 261, 274, 289, 299, 307, 334, 335, 342, 346, 372, 372, 383, 405, 409, 413, 424, 424, 443, 465, 467, 470, 499, 549, 570, 576, 637, 704, 741, 826, 877, 883, 908], "ζ = 1/2": [84, 84, 104, 104, 113, 113, 150, 150, 167, 167, 181, 181, 187, 187, 212, 212, 225, 225, 246, 246, 259, 259, 265, 265, 274, 274, 320, 320, 339, 339, 363, 363, 383, 383, 396, 396, 419, 419, 433, 433, 464, 464, 480, 480, 555, 555, 606, 606, 731, 731, 855, 855, 899, 899]}}, "density_of_states": {"bin_width_cm-1": 50, "percent_of_modes": [0, 6, 10, 10, 11, 10, 9, 10, 9, 5, 3, 4, 2, 2, 2, 1, 2, 2, 2]}, "mean_frequency_cm-1": 357, "mean_frequency_by_element_cm-1": {"Ge": 172, "Nb": 250, "O": 423}, "debye_temperature_of_the_mean_frequency_K": 684, "widest_gap_cm-1": 0, "zero_point_energy_meV_per_atom": 66.3, "vibrational_free_energy_meV_per_atom": {"50 K": 66, "100 K": 65, "200 K": 56, "298 K": 39, "600 K": -47, "1000 K": -217}, "vibrational_entropy_J_per_K_mol_atoms": {"50 K": 1.1, "100 K": 4.5, "200 K": 12.6, "298 K": 19.5, "600 K": 34.5, "1000 K": 46.6}, "isochoric_heat_capacity_J_per_K_mol_atoms": {"50 K": 2.6, "100 K": 7.9, "200 K": 15.4, "298 K": 19.2, "600 K": 23.1, "1000 K": 24.2}, "isochoric_specific_heat_at_298_K_J_per_g_K": 0.487, "mean_on_site_force_constant_N_per_m": {"Ge": 171, "Nb": 487, "O": 210}, "rms_displacement_along_one_axis_at_298_K_Å": {"Ge": 0.086, "Nb": 0.064, "O": 0.085}, "rms_displacement_along_one_axis_at_0_K_Å": {"Ge": 0.042, "Nb": 0.033, "O": 0.057}, "rms_displacement_by_axis_at_298_K_Å": {"Ge": {"a": 0.081, "b": 0.079, "c": 0.096}, "Nb": {"a": 0.065, "b": 0.065, "c": 0.062}, "O": {"a": 0.084, "b": 0.088, "c": 0.083}}}, "ground_state": {"method": "r²SCAN", "program": "dft", "energy_above_hull_meV_per_atom": 17, "magnetic_order": "none"}, "notes_on_the_results": {"notes": ["The zone's boundary is listed only where a wave doubles the cell. The softest mode there has 68% of its kinetic energy on Nb and 25% on O, and moves the atoms mostly along c.", "The spectrum has no gap wider than 6 cm⁻¹."]}, "run_times": {"this_property": ["r²SCAN single point (18 atoms, 120 k-points): 52 s on 4 vCPUs (AMD EPYC).", "r²SCAN single point, 243 runs: from 11 s (18 atoms, 120 k-points) to 60 s (36 atoms, 60 k-points) on 16 vCPUs (AMD EPYC), summing to 2.1 h.", "r²SCAN DFPT permittivity and Born charges with their ground state (18 atoms, 72 k-points, further k-points of its own for the field's response): 26 s on 16 vCPUs (AMD EPYC).", "phonopy, phonon spectrum and thermal properties from given force constants (18 atoms): 25 s on 4 vCPUs (Intel Xeon).", "phonopy, phonon density of states from given force constants (18 atoms): 10 s on 4 vCPUs (Intel Xeon).", "phonopy, phonon dispersion from given force constants (18 atoms): 2 s on 4 vCPUs (Intel Xeon).", "Together these used 33 vCPU-hours."]}}